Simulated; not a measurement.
{"formula": "HfZr5Ru6", "space_group": "Immm", "property": "plasma frequency and Fermi velocity", "method": {"name": "r²SCAN", "program": "The DFT code and BoltzTraP2 26.3.1", "known_error": "In our tests on 28 metals, its plasma frequencies missed the measured ones by 13% in the median and were mostly too high, most of all in the magnets Fe and FeSn, at 1.7 and 2.6 times the measured."}, "caution": "Some of these results are doubtful; see the notes after them.", "structure": {"cell": {"a": 4.602, "b": 6.513, "c": 13.81}, "sites": [["Hf", "2a", 0, 0, 0], ["Zr", "2d", 0.5, 0, 0.5], ["Zr", "4i", 0, 0, 0.3331], ["Zr", "4j", 0.5, 0, 0.1658], ["Ru", "4h", 0, 0.2511, 0.5], ["Ru", "8l", 0, 0.2494, 0.1662]], "relaxed_in": "r²SCAN", "starting_structure": "a guess, made by putting other elements into another crystal's structure, and relaxing or resizing it with learned potentials"}, "values": {"plasma_frequency_eV": null, "rms_fermi_velocity_1e5_m_per_s": null, "resistivity_times_mean_free_path_1e-16_ohm_m2": null}, "ground_state": {"method": "r²SCAN", "program": "dft", "energy_above_hull_meV_per_atom": 1, "magnetic_order": "none"}, "notes_on_the_results": {"notes": ["The sums over the Fermi surface are at 300 K, without spin–orbit coupling. The plasma frequency is Drude's, unscreened. All electrons are taken to have one mean free path λ, which isn't calculated. Correlations that make electrons heavier are left out. The figures below failed a check, so they are only a guide, and aren't given as values.", "The plasma frequency is 4.28 eV along a, 4.27 along b and 4.15 along c, with a root mean square of 4.24. The root-mean-square velocity is 7.20 × 10⁵ m/s. On their own k-mesh, these sums have 0.23 states per eV and atom at the Fermi level.", "The resistivity times λ is 20.4 × 10⁻¹⁶ Ω m² along b, 20.6 along a and 21.4 along c, with a harmonic mean of 20.8.", "These figures aren't quite converged: between the two densest k-meshes that were used, the lowest, the middle and the highest plasma frequency differ by 0.25, 0.19 and 0.24 eV, and their root mean square by 5%.", "These figures fail our check of the slopes at some points, where the interpolated ones are about 9% too shallow."]}, "run_times": {"this_property": ["r²SCAN single point with band energies, 24 runs (12 atoms, 240 k-points): from 10 s (bands at 66 k-points) to 76 s (bands at 320 k-points) on 16 vCPUs, summing to 12 min.", "BoltzTraP2, band interpolation and Boltzmann transport, 4 runs (12 atoms): from 7 s (7 bands, 66 irreducible k-points) to 22 s (9 bands, 1,178 irreducible k-points) on 4 vCPUs (Intel Xeon), summing to 47 s.", "BoltzTraP2, band interpolation and Boltzmann transport, 2 runs (12 atoms, 9 bands): 56 s (3,306 irreducible k-points) and 5.0 min (9,786 irreducible k-points) on 32 vCPUs.", "Together these used 6.4 vCPU-hours."]}}